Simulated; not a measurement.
{"series": "Thermal ALD from Ru(C2H5)Cp(CO)2 and HCOOH", "what_changes": "the film or its face", "about": "These values are gathered from the members' own records, and the series may have further members that aren't given here. A pair of members is compared in the methods that have both. The methods disagree on it if two put it in opposite orders, each by more than any stated margin, and it's otherwise too close to tell if one is within that margin. Signs are counted likewise. A percentage is null where the mean size is within the margin. Agreement between methods doesn't show that they're right.", "quantities": [{"quantity": "the lowest temperature at which the film grows, limited or not, in K", "methods_and_checks": ["Our own mean-field simulations of thermal ALD on one face of the film, every 25 °C from 50 to 650 °C, with rate constants from plane-wave DFT: rev-vdW-DF2's structures and vibrations, and each functional's single points. Doses are 10 Pa of the precursor for 2 s and 100 Pa of each co-reactant for 10 s. optB88-vdW is close kin to rev-vdW-DF2, and RPBE has no dispersion, which can give a molecule a false barrier to landing. The model has only the film's own surface and buries free carbon only where a quantity says so, so it can miss the decomposition that ends a real window. It assumes that by-products never return, so that an uphill cycle can run, that a dose of Si or B limits itself, and that just one layer of a compound film can react in a cycle, and mixes freely. It also assumes that H and a co-reactant's own species don't crowd the precursor's, though in DFT's layers they do. Many windows rest on that, so a note gives rev-vdW-DF2's value with shared crowding where it differs. Each cycle has its own list of steps, whose choice can change a carbon-bearing precursor's growth hundreds of times, and decide whether there is any. A full layer can jam, since a step's products need their whole size in it, which can give a false lack of growth. Growth can be very sensitive to those sizes: making one residue 7% smaller cut one cycle's a hundredfold, and giving fragments that differ only in H their own sizes, in place of one, moved some onsets by over 200 K, in several functionals alike. Growth counts as the film's where it's near its composition, the precursor doesn't go on depositing with its residues, and no one foreign solid stays favoured, with over one atom a nm² of its foreign elements on the face, through all the doses (in unlimited growth, the precursor's) of the last cycle, or of most of the last ones where they swing. One usually is after some dose, so a real film may be impure. Growth doesn't count as self-limited where a longer dose of the precursor, or of a co-reactant with Al or Zn, was found to raise the deposit steeply, to several layers. All four functionals put every checked deposition from a halide, a carbonyl or RuO4 too far uphill, by about half of its enthalpy's mean size, so a lack of growth, or etching, may be false even where they agree. This model missed our pass mark against published processes (70% of each outcome right, and temperatures within 50 K, better than guessing their median and 75% in order). So did an earlier version, whose cases guided its changes. It ran at its own doses, on flat faces, and is fitted to no case, but wasn't built blind to any. Growth counted, self-limited or not, at any temperature that the paper tried, unless one foreign solid stayed favoured. The figures are rev-vdW-DF2's. Its new cases are too few for a pass. Of 6 processes that grew the metal, it grew it in 3, but all of those are just old cases with one more dose. In 6 that grew an oxide or a nitride, it grew no metal, but nothing else either. For 7 precursors, its temperatures of decomposition were a mean 219 K from the published ones (42% of the absolute temperature; +162 K with its sign), or 120 K (23%; +40 K) if their carbon can become graphite, against 85 K for guessing their median. Many of the published ones are only upper bounds, and one is disputed. On the old cases, which are no test of the changes, it grew the metal in 19 of the 24 that did (RPBE in 4, and rev-vdW-DF2 in 2 if every adsorbate crowds every other), and wrongly in 3 of the 11 that didn't. It was off by 78 K (16%; +58 K) in 18 lowest reported temperatures of growth, against 47 K for guessing, and by 267 K (50%; +255 K) in 8 of decomposition, or 126 K (24%; +37 K) with graphite, against 86 K. Temperatures outside 50 to 650 °C count as those ends, and without graphite 9 of the 15 precursors didn't decompose below 650 °C. Most of the processes that grew the metal burn the ligands of Ru, Rh or Ir, and none confirms the model's growth from a chloride, or of a silicide or an aluminide. The model also missed our pass mark on published processes for Co, Cu, Ni, Pt, W and four nitrides, with no silicide or aluminide among them. They were listed beforehand, but the model was then changed after runs on closely related cycles, and a few weren't calculated. In rev-vdW-DF2 it grew the metal in 13 of 15 that did (7 if every adsorbate crowds every other, and 4 in RPBE), though two of those were only a Cu precursor's own decomposition. The count stayed at 13 until more of nitrogen's steps were added, which made it 14, but that came after these results had been seen, so the gain is no test. It grew the metal in just 2 of 12 more that had been set aside as poorer tests. It grew a conducting nitride in 2 of 10 that did, and only from 450 °C. Of 28 that gave an oxide, another nitride or nothing, it wrongly grew the conductor in 11 (4 with that crowding), and nothing in 14. With O₂ or O₃ as the only co-reactant, all 12 processes of Co, Cu, Ni and W really gave oxides, but it gave the metal in 7. It was off by a mean 122 K (23% of the absolute temperature; +89 K with its sign) in 11 lowest reported temperatures of growth, most of all on the nitrides, against 79 K for guessing their median. In 11 temperatures of decomposition, many only bounds and none on Cu or Ni, it was off by 264 K (51%; +264 K), or 135 K (26%; +84 K) with graphite, against 66 K. Those figures count as 650 °C the 2 that didn't grow below that, and the 7 that didn't decompose (1 with graphite)."], "members": [{"member": "Ru(0001)", "note": "With shared crowding, 748 K. The cycles already deposit from 623 K in rev-vdW-DF2 (solid C), 623 K in r²SCAN+rVV10 (solid C), 623 K in optB88-vdW (solid C) and 623 K in RPBE (solid C), and only the favouring of that solid keeps this from counting. How much of it would form wasn't calculated. At 400 °C rev-vdW-DF2 favours solid C after Ru(C2H5)Cp(CO)2, by 0.91 eV an atom. The model keeps such atoms on top, for another dose to remove, so a real film may be less pure, or that solid. The precursor's carbon has no sink in the model's main runs, so any that stays shuts the face, and limits the growth by assumption. A lack of deposition by the precursor alone, or a window's upper end, is therefore no sign that it's stable. In the other limit, if its carbon can also become graphite with no barrier, which may be too easy, the precursor alone first goes on depositing at 375 °C in rev-vdW-DF2. Only bare C atoms and chains become graphite, so any other fragments can jam the face, and delay that by over 100 K.", "rev-vdW-DF2": 673.0, "r²SCAN+rVV10": 698.0, "optB88-vdW": 673.0, "RPBE": 648.0}, {"member": "Ru(10-11)", "note": "With shared crowding, none. The cycles already deposit from 598 K in rev-vdW-DF2 (solid C), 623 K in r²SCAN+rVV10 (solid C) and 598 K in optB88-vdW (solid C), and only the favouring of that solid keeps this from counting. How much of it would form wasn't calculated. At 375 °C rev-vdW-DF2 favours solid C after Ru(C2H5)Cp(CO)2, by 0.71 eV an atom. The model keeps such atoms on top, for another dose to remove, so a real film may be less pure, or that solid. The precursor's carbon has no sink in the model's main runs, so any that stays shuts the face, and limits the growth by assumption. A lack of deposition by the precursor alone, or a window's upper end, is therefore no sign that it's stable. In the other limit, if its carbon can also become graphite with no barrier, which may be too easy, the precursor alone first goes on depositing at 325 °C in rev-vdW-DF2. Only bare C atoms and chains become graphite, so any other fragments can jam the face, and delay that by over 100 K.", "rev-vdW-DF2": 623.0, "r²SCAN+rVV10": 698.0, "optB88-vdW": 648.0, "RPBE": 573.0}, {"member": "Ru(10-15)", "note": "With shared crowding, 673 K. At 325 °C rev-vdW-DF2 favours solid C after Ru(C2H5)Cp(CO)2, by 0.59 eV an atom. The model keeps such atoms on top, for another dose to remove, so a real film may be less pure, or that solid. In the model all sites are alike, and each fragment and top has the best place that was found, so on this face every site can act as the step's edge, and the terraces have no paths of their own. As the precursor lands, a ligand already lets go of much of its hold on the metal, so its binding includes that, and its first barriers aren't those of the whole molecule. Whether a search finds such a form is partly chance, and can make similar precursors' binding differ by over 2 eV. The precursor's carbon has no sink in the model's main runs, so any that stays shuts the face, and limits the growth by assumption. A lack of deposition by the precursor alone, or a window's upper end, is therefore no sign that it's stable. In the other limit, if its carbon can also become graphite with no barrier, which may be too easy, the precursor alone first goes on depositing at 300 °C in rev-vdW-DF2. Only bare C atoms and chains become graphite, so any other fragments can jam the face, and delay that by over 100 K. At 250 °C in rev-vdW-DF2; 225 °C in optB88-vdW the cycles don't settle, but swing, and their mean is given. Such swings need the model's uniform layer, and may not be real.", "rev-vdW-DF2": 523.0, "r²SCAN+rVV10": 573.0, "optB88-vdW": 498.0, "RPBE": 448.0}], "agreement": {"margin": 25.0, "all methods but RPBE": {"on_each_member's_sign": {"agree": 3, "disagree": 0}, "on_each_pair's_order": {"agree": 2, "disagree": 0, "too_close_to_tell": 1}}, "all methods": {"on_each_member's_sign": {"agree": 3, "disagree": 0}, "on_each_pair's_order": {"agree": 2, "disagree": 0, "too_close_to_tell": 1}}, "r²SCAN+rVV10 against rev-vdW-DF2": {"on_each_member's_sign": {"agree": 3, "disagree": 0}, "on_each_pair's_order": {"agree": 2, "disagree": 0, "too_close_to_tell": 1}, "mean_absolute_difference_as_percent_of_the_mean_size": 8.2, "mean_absolute_difference_in_changes_between_members_as_percent_of_their_mean_size": 33.3}, "optB88-vdW against rev-vdW-DF2": {"on_each_member's_sign": {"agree": 3, "disagree": 0}, "on_each_pair's_order": {"agree": 2, "disagree": 0, "too_close_to_tell": 1}, "mean_difference": 0.0, "mean_absolute_difference_as_percent_of_the_mean_size": 2.7, "mean_absolute_difference_in_changes_between_members_as_percent_of_their_mean_size": 33.3}, "RPBE against rev-vdW-DF2": {"on_each_member's_sign": {"agree": 3, "disagree": 0}, "on_each_pair's_order": {"agree": 3, "disagree": 0}, "mean_absolute_difference_as_percent_of_the_mean_size": 8.2, "mean_absolute_difference_in_changes_between_members_as_percent_of_their_mean_size": 33.3}}}, {"quantity": "the lowest temperature at which one dose of the precursor by itself leaves a C atom a nm² in broken ligands, in K", "methods_and_checks": ["Our own mean-field simulations of thermal ALD on one face of the film, every 25 °C from 50 to 650 °C, with rate constants from plane-wave DFT: rev-vdW-DF2's structures and vibrations, and each functional's single points. Doses are 10 Pa of the precursor for 2 s and 100 Pa of each co-reactant for 10 s. optB88-vdW is close kin to rev-vdW-DF2, and RPBE has no dispersion, which can give a molecule a false barrier to landing. The model has only the film's own surface and buries free carbon only where a quantity says so, so it can miss the decomposition that ends a real window. It assumes that by-products never return, so that an uphill cycle can run, that a dose of Si or B limits itself, and that just one layer of a compound film can react in a cycle, and mixes freely. It also assumes that H and a co-reactant's own species don't crowd the precursor's, though in DFT's layers they do. Many windows rest on that, so a note gives rev-vdW-DF2's value with shared crowding where it differs. Each cycle has its own list of steps, whose choice can change a carbon-bearing precursor's growth hundreds of times, and decide whether there is any. A full layer can jam, since a step's products need their whole size in it, which can give a false lack of growth. Growth can be very sensitive to those sizes: making one residue 7% smaller cut one cycle's a hundredfold, and giving fragments that differ only in H their own sizes, in place of one, moved some onsets by over 200 K, in several functionals alike. Growth counts as the film's where it's near its composition, the precursor doesn't go on depositing with its residues, and no one foreign solid stays favoured, with over one atom a nm² of its foreign elements on the face, through all the doses (in unlimited growth, the precursor's) of the last cycle, or of most of the last ones where they swing. One usually is after some dose, so a real film may be impure. Growth doesn't count as self-limited where a longer dose of the precursor, or of a co-reactant with Al or Zn, was found to raise the deposit steeply, to several layers. All four functionals put every checked deposition from a halide, a carbonyl or RuO4 too far uphill, by about half of its enthalpy's mean size, so a lack of growth, or etching, may be false even where they agree. This model missed our pass mark against published processes (70% of each outcome right, and temperatures within 50 K, better than guessing their median and 75% in order). So did an earlier version, whose cases guided its changes. It ran at its own doses, on flat faces, and is fitted to no case, but wasn't built blind to any. Growth counted, self-limited or not, at any temperature that the paper tried, unless one foreign solid stayed favoured. The figures are rev-vdW-DF2's. Its new cases are too few for a pass. Of 6 processes that grew the metal, it grew it in 3, but all of those are just old cases with one more dose. In 6 that grew an oxide or a nitride, it grew no metal, but nothing else either. For 7 precursors, its temperatures of decomposition were a mean 219 K from the published ones (42% of the absolute temperature; +162 K with its sign), or 120 K (23%; +40 K) if their carbon can become graphite, against 85 K for guessing their median. Many of the published ones are only upper bounds, and one is disputed. On the old cases, which are no test of the changes, it grew the metal in 19 of the 24 that did (RPBE in 4, and rev-vdW-DF2 in 2 if every adsorbate crowds every other), and wrongly in 3 of the 11 that didn't. It was off by 78 K (16%; +58 K) in 18 lowest reported temperatures of growth, against 47 K for guessing, and by 267 K (50%; +255 K) in 8 of decomposition, or 126 K (24%; +37 K) with graphite, against 86 K. Temperatures outside 50 to 650 °C count as those ends, and without graphite 9 of the 15 precursors didn't decompose below 650 °C. Most of the processes that grew the metal burn the ligands of Ru, Rh or Ir, and none confirms the model's growth from a chloride, or of a silicide or an aluminide. The model also missed our pass mark on published processes for Co, Cu, Ni, Pt, W and four nitrides, with no silicide or aluminide among them. They were listed beforehand, but the model was then changed after runs on closely related cycles, and a few weren't calculated. In rev-vdW-DF2 it grew the metal in 13 of 15 that did (7 if every adsorbate crowds every other, and 4 in RPBE), though two of those were only a Cu precursor's own decomposition. The count stayed at 13 until more of nitrogen's steps were added, which made it 14, but that came after these results had been seen, so the gain is no test. It grew the metal in just 2 of 12 more that had been set aside as poorer tests. It grew a conducting nitride in 2 of 10 that did, and only from 450 °C. Of 28 that gave an oxide, another nitride or nothing, it wrongly grew the conductor in 11 (4 with that crowding), and nothing in 14. With O₂ or O₃ as the only co-reactant, all 12 processes of Co, Cu, Ni and W really gave oxides, but it gave the metal in 7. It was off by a mean 122 K (23% of the absolute temperature; +89 K with its sign) in 11 lowest reported temperatures of growth, most of all on the nitrides, against 79 K for guessing their median. In 11 temperatures of decomposition, many only bounds and none on Cu or Ni, it was off by 264 K (51%; +264 K), or 135 K (26%; +84 K) with graphite, against 66 K. Those figures count as 650 °C the 2 that didn't grow below that, and the 7 that didn't decompose (1 with graphite)."], "members": [{"member": "Ru(0001)", "note": "Perhaps lower in rev-vdW-DF2, r²SCAN+rVV10, optB88-vdW and RPBE. The precursor's carbon has no sink in the model's main runs, so any that stays shuts the face, and limits the growth by assumption. A lack of deposition by the precursor alone, or a window's upper end, is therefore no sign that it's stable. In the other limit, if its carbon can also become graphite with no barrier, which may be too easy, the precursor alone first goes on depositing at 375 °C in rev-vdW-DF2. Only bare C atoms and chains become graphite, so any other fragments can jam the face, and delay that by over 100 K.", "rev-vdW-DF2": 323.0, "r²SCAN+rVV10": 323.0, "optB88-vdW": 323.0, "RPBE": 323.0}, {"member": "Ru(10-11)", "note": "Perhaps lower in rev-vdW-DF2, r²SCAN+rVV10, optB88-vdW and RPBE. The precursor's carbon has no sink in the model's main runs, so any that stays shuts the face, and limits the growth by assumption. A lack of deposition by the precursor alone, or a window's upper end, is therefore no sign that it's stable. In the other limit, if its carbon can also become graphite with no barrier, which may be too easy, the precursor alone first goes on depositing at 325 °C in rev-vdW-DF2. Only bare C atoms and chains become graphite, so any other fragments can jam the face, and delay that by over 100 K.", "rev-vdW-DF2": 323.0, "r²SCAN+rVV10": 323.0, "optB88-vdW": 323.0, "RPBE": 323.0}, {"member": "Ru(10-15)", "note": "Perhaps lower in rev-vdW-DF2, r²SCAN+rVV10, optB88-vdW and RPBE. With shared crowding, 348 K. In the model all sites are alike, and each fragment and top has the best place that was found, so on this face every site can act as the step's edge, and the terraces have no paths of their own. As the precursor lands, a ligand already lets go of much of its hold on the metal, so its binding includes that, and its first barriers aren't those of the whole molecule. Whether a search finds such a form is partly chance, and can make similar precursors' binding differ by over 2 eV. The precursor's carbon has no sink in the model's main runs, so any that stays shuts the face, and limits the growth by assumption. A lack of deposition by the precursor alone, or a window's upper end, is therefore no sign that it's stable. In the other limit, if its carbon can also become graphite with no barrier, which may be too easy, the precursor alone first goes on depositing at 300 °C in rev-vdW-DF2. Only bare C atoms and chains become graphite, so any other fragments can jam the face, and delay that by over 100 K.", "rev-vdW-DF2": 323.0, "r²SCAN+rVV10": 323.0, "optB88-vdW": 323.0, "RPBE": 323.0}], "agreement": {"margin": 25.0, "all methods but RPBE": {"on_each_member's_sign": {"agree": 3, "disagree": 0}, "on_each_pair's_order": {"agree": 0, "disagree": 0, "too_close_to_tell": 3}}, "all methods": {"on_each_member's_sign": {"agree": 3, "disagree": 0}, "on_each_pair's_order": {"agree": 0, "disagree": 0, "too_close_to_tell": 3}}, "r²SCAN+rVV10 against rev-vdW-DF2": {"on_each_member's_sign": {"agree": 3, "disagree": 0}, "on_each_pair's_order": {"agree": 0, "disagree": 0, "too_close_to_tell": 3}, "mean_difference": 0.0, "mean_absolute_difference_as_percent_of_the_mean_size": 0.0, "mean_absolute_difference_in_changes_between_members_as_percent_of_their_mean_size": null}, "optB88-vdW against rev-vdW-DF2": {"on_each_member's_sign": {"agree": 3, "disagree": 0}, "on_each_pair's_order": {"agree": 0, "disagree": 0, "too_close_to_tell": 3}, "mean_difference": 0.0, "mean_absolute_difference_as_percent_of_the_mean_size": 0.0, "mean_absolute_difference_in_changes_between_members_as_percent_of_their_mean_size": null}, "RPBE against rev-vdW-DF2": {"on_each_member's_sign": {"agree": 3, "disagree": 0}, "on_each_pair's_order": {"agree": 0, "disagree": 0, "too_close_to_tell": 3}, "mean_difference": 0.0, "mean_absolute_difference_as_percent_of_the_mean_size": 0.0, "mean_absolute_difference_in_changes_between_members_as_percent_of_their_mean_size": null}}}, {"quantity": "the lowest temperature at which the precursor by itself goes on depositing if its carbon can also become graphite with no barrier, in K", "methods_and_checks": ["Our own mean-field simulations of thermal ALD on one face of the film, every 25 °C from 50 to 650 °C, with rate constants from plane-wave DFT: rev-vdW-DF2's structures and vibrations, and each functional's single points. Doses are 10 Pa of the precursor for 2 s and 100 Pa of each co-reactant for 10 s. optB88-vdW is close kin to rev-vdW-DF2, and RPBE has no dispersion, which can give a molecule a false barrier to landing. The model has only the film's own surface and buries free carbon only where a quantity says so, so it can miss the decomposition that ends a real window. It assumes that by-products never return, so that an uphill cycle can run, that a dose of Si or B limits itself, and that just one layer of a compound film can react in a cycle, and mixes freely. It also assumes that H and a co-reactant's own species don't crowd the precursor's, though in DFT's layers they do. Many windows rest on that, so a note gives rev-vdW-DF2's value with shared crowding where it differs. Each cycle has its own list of steps, whose choice can change a carbon-bearing precursor's growth hundreds of times, and decide whether there is any. A full layer can jam, since a step's products need their whole size in it, which can give a false lack of growth. Growth can be very sensitive to those sizes: making one residue 7% smaller cut one cycle's a hundredfold, and giving fragments that differ only in H their own sizes, in place of one, moved some onsets by over 200 K, in several functionals alike. Growth counts as the film's where it's near its composition, the precursor doesn't go on depositing with its residues, and no one foreign solid stays favoured, with over one atom a nm² of its foreign elements on the face, through all the doses (in unlimited growth, the precursor's) of the last cycle, or of most of the last ones where they swing. One usually is after some dose, so a real film may be impure. Growth doesn't count as self-limited where a longer dose of the precursor, or of a co-reactant with Al or Zn, was found to raise the deposit steeply, to several layers. All four functionals put every checked deposition from a halide, a carbonyl or RuO4 too far uphill, by about half of its enthalpy's mean size, so a lack of growth, or etching, may be false even where they agree. This model missed our pass mark against published processes (70% of each outcome right, and temperatures within 50 K, better than guessing their median and 75% in order). So did an earlier version, whose cases guided its changes. It ran at its own doses, on flat faces, and is fitted to no case, but wasn't built blind to any. Growth counted, self-limited or not, at any temperature that the paper tried, unless one foreign solid stayed favoured. The figures are rev-vdW-DF2's. Its new cases are too few for a pass. Of 6 processes that grew the metal, it grew it in 3, but all of those are just old cases with one more dose. In 6 that grew an oxide or a nitride, it grew no metal, but nothing else either. For 7 precursors, its temperatures of decomposition were a mean 219 K from the published ones (42% of the absolute temperature; +162 K with its sign), or 120 K (23%; +40 K) if their carbon can become graphite, against 85 K for guessing their median. Many of the published ones are only upper bounds, and one is disputed. On the old cases, which are no test of the changes, it grew the metal in 19 of the 24 that did (RPBE in 4, and rev-vdW-DF2 in 2 if every adsorbate crowds every other), and wrongly in 3 of the 11 that didn't. It was off by 78 K (16%; +58 K) in 18 lowest reported temperatures of growth, against 47 K for guessing, and by 267 K (50%; +255 K) in 8 of decomposition, or 126 K (24%; +37 K) with graphite, against 86 K. Temperatures outside 50 to 650 °C count as those ends, and without graphite 9 of the 15 precursors didn't decompose below 650 °C. Most of the processes that grew the metal burn the ligands of Ru, Rh or Ir, and none confirms the model's growth from a chloride, or of a silicide or an aluminide. The model also missed our pass mark on published processes for Co, Cu, Ni, Pt, W and four nitrides, with no silicide or aluminide among them. They were listed beforehand, but the model was then changed after runs on closely related cycles, and a few weren't calculated. In rev-vdW-DF2 it grew the metal in 13 of 15 that did (7 if every adsorbate crowds every other, and 4 in RPBE), though two of those were only a Cu precursor's own decomposition. The count stayed at 13 until more of nitrogen's steps were added, which made it 14, but that came after these results had been seen, so the gain is no test. It grew the metal in just 2 of 12 more that had been set aside as poorer tests. It grew a conducting nitride in 2 of 10 that did, and only from 450 °C. Of 28 that gave an oxide, another nitride or nothing, it wrongly grew the conductor in 11 (4 with that crowding), and nothing in 14. With O₂ or O₃ as the only co-reactant, all 12 processes of Co, Cu, Ni and W really gave oxides, but it gave the metal in 7. It was off by a mean 122 K (23% of the absolute temperature; +89 K with its sign) in 11 lowest reported temperatures of growth, most of all on the nitrides, against 79 K for guessing their median. In 11 temperatures of decomposition, many only bounds and none on Cu or Ni, it was off by 264 K (51%; +264 K), or 135 K (26%; +84 K) with graphite, against 66 K. Those figures count as 650 °C the 2 that didn't grow below that, and the 7 that didn't decompose (1 with graphite)."], "members": [{"member": "Ru(0001)", "note": "With shared crowding, 623 K. The precursor's carbon has no sink in the model's main runs, so any that stays shuts the face, and limits the growth by assumption. A lack of deposition by the precursor alone, or a window's upper end, is therefore no sign that it's stable. In the other limit, if its carbon can also become graphite with no barrier, which may be too easy, the precursor alone first goes on depositing at 375 °C in rev-vdW-DF2. Only bare C atoms and chains become graphite, so any other fragments can jam the face, and delay that by over 100 K.", "rev-vdW-DF2": 648.0, "r²SCAN+rVV10": 673.0, "optB88-vdW": 623.0, "RPBE": 573.0}, {"member": "Ru(10-11)", "note": "No temperature can be given in RPBE. The precursor's carbon has no sink in the model's main runs, so any that stays shuts the face, and limits the growth by assumption. A lack of deposition by the precursor alone, or a window's upper end, is therefore no sign that it's stable. In the other limit, if its carbon can also become graphite with no barrier, which may be too easy, the precursor alone first goes on depositing at 325 °C in rev-vdW-DF2. Only bare C atoms and chains become graphite, so any other fragments can jam the face, and delay that by over 100 K.", "rev-vdW-DF2": 598.0, "r²SCAN+rVV10": 623.0, "optB88-vdW": 598.0}, {"member": "Ru(10-15)", "note": "In the model all sites are alike, and each fragment and top has the best place that was found, so on this face every site can act as the step's edge, and the terraces have no paths of their own. As the precursor lands, a ligand already lets go of much of its hold on the metal, so its binding includes that, and its first barriers aren't those of the whole molecule. Whether a search finds such a form is partly chance, and can make similar precursors' binding differ by over 2 eV. The precursor's carbon has no sink in the model's main runs, so any that stays shuts the face, and limits the growth by assumption. A lack of deposition by the precursor alone, or a window's upper end, is therefore no sign that it's stable. In the other limit, if its carbon can also become graphite with no barrier, which may be too easy, the precursor alone first goes on depositing at 300 °C in rev-vdW-DF2. Only bare C atoms and chains become graphite, so any other fragments can jam the face, and delay that by over 100 K.", "rev-vdW-DF2": 573.0, "r²SCAN+rVV10": 623.0, "optB88-vdW": 573.0}]}, {"quantity": "the width of the film's window of self-limited growth up to 400 °C, in K (25 for each temperature in it)", "methods_and_checks": ["Our own mean-field simulations of thermal ALD on one face of the film, every 25 °C from 50 to 650 °C, with rate constants from plane-wave DFT: rev-vdW-DF2's structures and vibrations, and each functional's single points. Doses are 10 Pa of the precursor for 2 s and 100 Pa of each co-reactant for 10 s. optB88-vdW is close kin to rev-vdW-DF2, and RPBE has no dispersion, which can give a molecule a false barrier to landing. The model has only the film's own surface and buries free carbon only where a quantity says so, so it can miss the decomposition that ends a real window. It assumes that by-products never return, so that an uphill cycle can run, that a dose of Si or B limits itself, and that just one layer of a compound film can react in a cycle, and mixes freely. It also assumes that H and a co-reactant's own species don't crowd the precursor's, though in DFT's layers they do. Many windows rest on that, so a note gives rev-vdW-DF2's value with shared crowding where it differs. Each cycle has its own list of steps, whose choice can change a carbon-bearing precursor's growth hundreds of times, and decide whether there is any. A full layer can jam, since a step's products need their whole size in it, which can give a false lack of growth. Growth can be very sensitive to those sizes: making one residue 7% smaller cut one cycle's a hundredfold, and giving fragments that differ only in H their own sizes, in place of one, moved some onsets by over 200 K, in several functionals alike. Growth counts as the film's where it's near its composition, the precursor doesn't go on depositing with its residues, and no one foreign solid stays favoured, with over one atom a nm² of its foreign elements on the face, through all the doses (in unlimited growth, the precursor's) of the last cycle, or of most of the last ones where they swing. One usually is after some dose, so a real film may be impure. Growth doesn't count as self-limited where a longer dose of the precursor, or of a co-reactant with Al or Zn, was found to raise the deposit steeply, to several layers. All four functionals put every checked deposition from a halide, a carbonyl or RuO4 too far uphill, by about half of its enthalpy's mean size, so a lack of growth, or etching, may be false even where they agree. This model missed our pass mark against published processes (70% of each outcome right, and temperatures within 50 K, better than guessing their median and 75% in order). So did an earlier version, whose cases guided its changes. It ran at its own doses, on flat faces, and is fitted to no case, but wasn't built blind to any. Growth counted, self-limited or not, at any temperature that the paper tried, unless one foreign solid stayed favoured. The figures are rev-vdW-DF2's. Its new cases are too few for a pass. Of 6 processes that grew the metal, it grew it in 3, but all of those are just old cases with one more dose. In 6 that grew an oxide or a nitride, it grew no metal, but nothing else either. For 7 precursors, its temperatures of decomposition were a mean 219 K from the published ones (42% of the absolute temperature; +162 K with its sign), or 120 K (23%; +40 K) if their carbon can become graphite, against 85 K for guessing their median. Many of the published ones are only upper bounds, and one is disputed. On the old cases, which are no test of the changes, it grew the metal in 19 of the 24 that did (RPBE in 4, and rev-vdW-DF2 in 2 if every adsorbate crowds every other), and wrongly in 3 of the 11 that didn't. It was off by 78 K (16%; +58 K) in 18 lowest reported temperatures of growth, against 47 K for guessing, and by 267 K (50%; +255 K) in 8 of decomposition, or 126 K (24%; +37 K) with graphite, against 86 K. Temperatures outside 50 to 650 °C count as those ends, and without graphite 9 of the 15 precursors didn't decompose below 650 °C. Most of the processes that grew the metal burn the ligands of Ru, Rh or Ir, and none confirms the model's growth from a chloride, or of a silicide or an aluminide. The model also missed our pass mark on published processes for Co, Cu, Ni, Pt, W and four nitrides, with no silicide or aluminide among them. They were listed beforehand, but the model was then changed after runs on closely related cycles, and a few weren't calculated. In rev-vdW-DF2 it grew the metal in 13 of 15 that did (7 if every adsorbate crowds every other, and 4 in RPBE), though two of those were only a Cu precursor's own decomposition. The count stayed at 13 until more of nitrogen's steps were added, which made it 14, but that came after these results had been seen, so the gain is no test. It grew the metal in just 2 of 12 more that had been set aside as poorer tests. It grew a conducting nitride in 2 of 10 that did, and only from 450 °C. Of 28 that gave an oxide, another nitride or nothing, it wrongly grew the conductor in 11 (4 with that crowding), and nothing in 14. With O₂ or O₃ as the only co-reactant, all 12 processes of Co, Cu, Ni and W really gave oxides, but it gave the metal in 7. It was off by a mean 122 K (23% of the absolute temperature; +89 K with its sign) in 11 lowest reported temperatures of growth, most of all on the nitrides, against 79 K for guessing their median. In 11 temperatures of decomposition, many only bounds and none on Cu or Ni, it was off by 264 K (51%; +264 K), or 135 K (26%; +84 K) with graphite, against 66 K. Those figures count as 650 °C the 2 that didn't grow below that, and the 7 that didn't decompose (1 with graphite)."], "members": [{"member": "Ru(0001)", "note": "With shared crowding, 0 K. The precursor's own deposition leaves 0 K of rev-vdW-DF2's window if its carbon can also become graphite with no barrier. At 400 °C rev-vdW-DF2 favours solid C after Ru(C2H5)Cp(CO)2, by 0.91 eV an atom. The model keeps such atoms on top, for another dose to remove, so a real film may be less pure, or that solid. The precursor's carbon has no sink in the model's main runs, so any that stays shuts the face, and limits the growth by assumption. A lack of deposition by the precursor alone, or a window's upper end, is therefore no sign that it's stable. In the other limit, if its carbon can also become graphite with no barrier, which may be too easy, the precursor alone first goes on depositing at 375 °C in rev-vdW-DF2. Only bare C atoms and chains become graphite, so any other fragments can jam the face, and delay that by over 100 K.", "rev-vdW-DF2": 25.0, "r²SCAN+rVV10": 0.0, "optB88-vdW": 25.0}, {"member": "Ru(10-11)", "note": "With shared crowding, 0 K. The precursor's own deposition leaves 0 K of rev-vdW-DF2's window if its carbon can also become graphite with no barrier. At 375 °C rev-vdW-DF2 favours solid C after Ru(C2H5)Cp(CO)2, by 0.71 eV an atom. The model keeps such atoms on top, for another dose to remove, so a real film may be less pure, or that solid. The precursor's carbon has no sink in the model's main runs, so any that stays shuts the face, and limits the growth by assumption. A lack of deposition by the precursor alone, or a window's upper end, is therefore no sign that it's stable. In the other limit, if its carbon can also become graphite with no barrier, which may be too easy, the precursor alone first goes on depositing at 325 °C in rev-vdW-DF2. Only bare C atoms and chains become graphite, so any other fragments can jam the face, and delay that by over 100 K.", "rev-vdW-DF2": 75.0, "r²SCAN+rVV10": 0.0, "RPBE": 125.0}, {"member": "Ru(10-15)", "note": "With shared crowding, 25 K. The precursor's own deposition leaves 50 K of rev-vdW-DF2's window if its carbon can also become graphite with no barrier. At 325 °C rev-vdW-DF2 favours solid C after Ru(C2H5)Cp(CO)2, by 0.59 eV an atom. The model keeps such atoms on top, for another dose to remove, so a real film may be less pure, or that solid. In the model all sites are alike, and each fragment and top has the best place that was found, so on this face every site can act as the step's edge, and the terraces have no paths of their own. As the precursor lands, a ligand already lets go of much of its hold on the metal, so its binding includes that, and its first barriers aren't those of the whole molecule. Whether a search finds such a form is partly chance, and can make similar precursors' binding differ by over 2 eV. The precursor's carbon has no sink in the model's main runs, so any that stays shuts the face, and limits the growth by assumption. A lack of deposition by the precursor alone, or a window's upper end, is therefore no sign that it's stable. In the other limit, if its carbon can also become graphite with no barrier, which may be too easy, the precursor alone first goes on depositing at 300 °C in rev-vdW-DF2. Only bare C atoms and chains become graphite, so any other fragments can jam the face, and delay that by over 100 K. At 250 °C in rev-vdW-DF2; 225 °C in optB88-vdW the cycles don't settle, but swing, and their mean is given. Such swings need the model's uniform layer, and may not be real.", "rev-vdW-DF2": 175.0, "r²SCAN+rVV10": 125.0, "optB88-vdW": 200.0, "RPBE": 250.0}]}]}